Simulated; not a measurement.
{"formula": "Ca2PtSn3", "space_group": "Fmmm", "property": "plasma frequency and Fermi velocity", "method": {"name": "r²SCAN", "program": "The DFT code and BoltzTraP2 26.3.1", "known_error": "In our tests on 28 metals, its plasma frequencies missed the measured ones by 13% in the median and were mostly too high, most of all in the magnets Fe and FeSn, at 1.7 and 2.6 times the measured."}, "notes": ["BoltzTraP2 interpolated the bands from 5449 irreducible k-points. The sums over the Fermi surface are at 300 K, without spin–orbit coupling. The plasma frequency is Drude's, unscreened. All electrons are taken to have one mean free path λ, which isn't calculated. Correlations that make electrons heavier are left out."], "structure": {"cell": {"a": 9.313, "b": 8.669, "c": 16.04}, "sites": [["Ca", "8f", 0.25, 0.25, 0.25], ["Ca", "8h", 0, 0.2399, 0], ["Pt", "8i", 0, 0, 0.1653], ["Sn", "8i", 0, 0, 0.3261], ["Sn", "16n", 0.2574, 0, 0.4133]], "relaxed_in": "r²SCAN", "starting_structure": "a guess, made by putting other elements into a known structure and scaling its cell"}, "values": {"plasma_frequency_eV": 3.07, "rms_fermi_velocity_1e5_m_per_s": 5.2, "resistivity_times_mean_free_path_1e-16_ohm_m2": 29.0, "lowest_plasma_frequency_eV": 2.99, "highest_plasma_frequency_eV": 3.12, "resistivity_times_mean_free_path_along_best_axis_1e-16_ohm_m2": 26.7, "resistivity_times_mean_free_path_along_worst_axis_1e-16_ohm_m2": 32.5}, "ground_state": {"method": "r²SCAN", "program": "dft", "energy_above_hull_meV_per_atom": 111, "magnetic_order": "none"}, "notes_on_the_results": {"notes": ["The plasma frequency is 3.12 eV along c, 3.09 along b and 2.99 along a, with a root mean square of 3.07. On their own k-mesh, these sums have 0.36 states per eV and atom at the Fermi level.", "The resistivity times λ is 26.7 × 10⁻¹⁶ Ω m² along c, 28.4 along b and 32.5 along a, with a harmonic mean of 29.0."]}, "run_times": {"this_property": ["r²SCAN single point with band energies, 15 runs (12 atoms, 147 k-points): from 13 s (bands at 129 k-points) to 2.0 min (bands at 1,363 k-points) on 16 vCPUs, summing to 13 min.", "BoltzTraP2, band interpolation and Boltzmann transport, 5 runs (12 atoms): from 3 s (7 bands, 50 irreducible k-points) to 25 s (8 bands, 2,032 irreducible k-points) on 4 vCPUs (AMD EPYC), summing to 40 s.", "BoltzTraP2, band interpolation and Boltzmann transport (12 atoms, 8 bands, 5,449 irreducible k-points): 4.0 min on 32 vCPUs (AMD EPYC).", "Together these used 5.8 vCPU-hours."]}}